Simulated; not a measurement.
{"formula": "IrAu8", "space_group": "I4/mmm", "property": "orbital make-up of the electronic states", "method": {"name": "r²SCAN, with Löwdin's projections of the states", "program": "our DFT code", "known_error": "In our tests on 61 crystals, our DFT code and VASP agreed within 0.05 eV on a centre and 1 point on a share nine times in ten, but another choice of orbitals often changes a share by 10 to 60% of itself, and typically moves a centre by 0.1 eV, or by 0.3 for an early metal's d and 0.7 for a metal's p."}, "notes": ["Our DFT code projects the states on free atoms' orbitals, made orthogonal by Löwdin's method, and our own script averages over energy, so counts and shares are approximate.", "A shell's centre is the mean energy of the middle 80% of its filled states, over all its element's atoms, and its marks are the means around their 10% and 90% points. Its count includes its share of the bonds, so a formally empty shell has one too.", "Energies are from the Fermi level, and states are counted down to −12 eV. A shell may have gaps between its marks, so its centre is a mean and needn't be a level. Weight in a distant band can pull a mark far out, and the centre too.", "Densities of states are of both spins, and are converged to about 5%, except beside narrow peaks and in dips. Those at the Fermi level are averaged over about 0.1 eV, so beside a steep edge they take in its tail.", "The rest of the states lies in shells that aren't named, such as most elements' outer s, or in no orbital, as between the atoms. Most metals' empty p shells aren't projected on, so their neighbours' counts and shares take in part of that weight.", "These states are calculated without spin–orbit coupling, which would split Au 5d and Ir 5d."], "values": {"filled_shells": {"Ir 5d": {"electrons_per_atom": 8.3, "centre_eV": -1.66, "lower_mark_eV": -5.2, "upper_mark_eV": -0.3}, "Au 5d": {"electrons_per_atom": 9.7, "centre_eV": -4.2, "lower_mark_eV": -6.3, "upper_mark_eV": -2.0}}, "states_at_the_fermi_level_per_eV_per_atom": 0.53, "mean_states_per_eV_per_atom_in_ranges_from_the_fermi_level": {"−1.5 to 0 eV": 0.77, "−0.3 to 0 eV": 0.61, "0 to 0.3 eV": 0.41, "0 to 1.5 eV": 0.28}, "shares_at_the_fermi_level_percent": {"Ir 5d": 36, "Au 5d": 30, "the rest": 34}, "states_at_the_fermi_level_per_eV_per_atom_of_its_element": {"Ir 5d": 1.74, "Au 5d": 0.18}}, "structure": {"cell": {"a": 8.685, "c": 4.083}, "sites": [["Ir", "2a", 0, 0, 0], ["Au", "8h", 0.336, 0.336, 0], ["Au", "8i", 0.3306, 0, 0]], "relaxed_in": "r²SCAN", "starting_structure": "a guess, made by putting other elements into a known structure and scaling its cell"}, "ground_state": {"method": "r²SCAN", "program": "our DFT code", "energy_above_hull_meV_per_atom": 162, "magnetic_order": "none"}, "notes_on_the_results": {"notes": ["Within 1.5 eV of the Fermi level the density of states, per eV and atom and averaged over about 0.1 eV, is highest (1.50) at −0.70 eV. It stays above half of that from −0.93 to −0.33 eV. Within 1.5 eV of the Fermi level it is lowest (0.16) at +0.75 eV."]}, "run_times": {"this_property": ["Our DFT code, r²SCAN single point with density of states (9 atoms, 10×10×10 k-mesh, 18×18×18 k-mesh for the density of states): 22 s on 16 vCPUs (AMD EPYC)."]}}